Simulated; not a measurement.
{"material": "Ibam SiSe₂(010) on Pbam PbZrO₃(001)", "family": "junctions of semiconductors and insulators", "design": {"substrate": "PbZrO3", "film": "SiSe2", "fit": 1}, "method": "One abrupt interface between two stoichiometric slabs in vacuum, at 0 K, with the film strained to the substrate. Indices are on the axes of each space group's standard setting. Each crystal was relaxed beforehand in r²SCAN+rVV10 in VASP. The learned potential PET-MAD ranked its faces and endings, and with D3 chose the arrangement, and but for magnetic metals and some other magnets set the film's thinning and inner displacements and each slab's far face, which DFT holds as they are. r²SCAN+rVV10 in our DFT code (PAW, 480 eV, dipole correction) relaxed up to 6 Å on each side of the interface, and the same atoms of each slab alone, for up to three pairs of endings. The values are those of the pair with the highest work of separation less the cost of its two cuts, which is the potential's less what the bare slabs gain in DFT. Band edges are those of the unstrained bulk crystals in HSE06, plus any spin–orbit shift from r²SCAN in VASP, lined up by the atoms' potentials in each slab's middle, and followed to the interface along any field there.", "check_against_measurements": {"summary": "The valence offsets were compared with published measurements on 103 pairs, whatever face was measured, and the conduction offsets on 40, many of them derived from measured gaps. They were 0.91 and 0.93 eV off (root mean square). Half of the valence offsets were within 0.38 eV, but 19 missed by over 1 eV, and the worst by 3.9 eV. Sorted afterwards, those with a face that is said to be made neutral by a partly filled plane, or with a warning of a field, did no better than predicting no change, and those with a gap of over 6 eV were about 1.2 eV off. The work and the dipole are unchecked. About a fifth of the library was added after this comparison: most of its magnets, ordered alloys and semimetals, every crystal of over 24 atoms, and those with Pr, Nd or a noble gas.", "properties": {"valence offset": {"bar": "missed, with a mean error in a change of 0.92 eV, against a bar of 0.35 and 1.76 for predicting no change", "least_change_taken_as_resolved": "0.95 eV"}, "conduction offset": {"bar": "missed, with a mean error in a change of 0.70 eV, against a bar of 0.35 and 1.42 for predicting no change", "least_change_taken_as_resolved": "0.95 eV"}}}, "known_limit": "Our DFT code often warns that a k-mesh, which is shifted off Γ, lacks the crystal's symmetry. For 107 bulk crystals with that warning, the HSE06 gaps were within 0.1 eV of VASP's. Its effect on the slabs is untested.", "warnings": ["Only those faces of PbZrO₃ that have small cells were tried, so it may have one of lower energy.", "Nothing tests how far the two crystals would react in time, or whether this interface could be grown. Other faces, endings or oxygen contents can give very different values."], "substrate": {"formula": "PbZrO3", "space_group": "Pbam", "lattice_lengths_A": [5.88, 11.804, 8.193], "face": "(001)", "cells_in_the_ending": 1, "outer_planes_before_relaxing": "O₄, Zr₄O₄ at 0.5 Å, Pb₄O₄ at 2.4 Å", "on_the_relaxed_bare_face": "each element's outermost atom lies at a depth of 0.0 Å for O, 0.4 Å for Zr and 2.2 Å for Pb", "hse06_gap_eV": 3.53, "r2scan_rvv10_gap_without_spin_orbit_coupling_eV": 3.12, "spin_orbit_coupling_included": true, "bare_ionisation_energy_eV": 5.81, "bare_electron_affinity_eV": 2.28}, "film": {"formula": "SiSe2", "space_group": "Ibam", "lattice_lengths_A": [6.008, 9.642, 5.851], "face": "(010)", "cells_in_the_ending": 1, "outer_planes_before_relaxing": "Se₂, Si₂ at 1.2 Å, Se₂ at 2.4 Å", "on_the_relaxed_bare_face": "each element's outermost atom lies at a depth of 0.0 Å for Se and 1.2 Å for Si", "note": "The lattice lengths are the unstrained crystal's, and the bare levels the strained film's.", "hse06_gap_eV": 2.66, "r2scan_rvv10_gap_without_spin_orbit_coupling_eV": 2.04, "spin_orbit_coupling_included": true, "bare_ionisation_energy_eV": 6.22, "bare_electron_affinity_eV": 3.57}, "fit": "2 cells of SiSe₂(010) on 1 of PbZrO₃(001), with [001] along [100], in 69.4 Å² and 168 atoms; the film is strained by +0.5% and −1.8% in the plane and +1.8% along its normal", "values": {"valence_offset_eV": -1.05, "conduction_offset_eV": -1.93, "work_of_separation_J_per_m2": 0.4, "shortest_distance_across_A": 3.08, "interface_dipole_eV": -0.64, "alignment": "staggered (type II), with the lower conduction edge in SiSe₂ and the higher valence edge in PbZrO₃"}, "standard_errors": {"valence_offset_eV": 0.01, "conduction_offset_eV": 0.01, "interface_dipole_eV": 0.01}, "definitions": {"valence_offset_eV": "The film's valence edge less the substrate's.", "conduction_offset_eV": "The film's conduction edge less the substrate's.", "work_of_separation_J_per_m2": "The energy to part the interface into two relaxed slabs, with the film still strained.", "shortest_distance_across_A": "The shortest distance between an atom of the substrate and one of the film.", "interface_dipole_eV": "How far joining raises the film's levels against the substrate's, from where a common vacuum level puts them.", "standard_errors": "Rough allowances for tied endings, a field in a slab, charge in r²SCAN's bands or a semimetal's gap on the k-mesh. They aren't statistical, and leave out the method's own error."}, "search": ["the learned potential PET-MAD, with D3's dispersion, relaxed 30 placings of 3 pairs of endings, and has a work of separation of 0.54 J/m² for this one", "PbZrO₃ ends, before relaxing and in one cell of its face, in O₄, Zr₄O₄ at 0.5 Å, Pb₄O₄ at 2.4 Å", "SiSe₂ ends, before relaxing and in one cell of its face, in Se₂, Si₂ at 1.2 Å, Se₂ at 2.4 Å"], "other_endings": ["in the same DFT with PbZrO₃ ending in Zr₄O₄, O₄ at 0.5 Å, Pb₄O₄ at 2.3 Å, which ranks 0.01 J/m² behind: valence offset −1.08 eV, conduction offset −1.95 eV, dipole −0.63 eV and work of separation 0.40 J/m², with a bare ionisation energy of 5.78 eV for PbZrO₃ and Se–Zr nearest across (its joined cell's furthest atom, of Pb, moved 0.26 Å)", "in the same DFT with PbZrO₃ ending in Pb₄O₄, Zr₄O₄ at 1.9 Å, O₄ at 2.3 Å, which ranks 0.17 J/m² behind: valence offset −0.65 eV, conduction offset −1.53 eV, dipole +0.20 eV and work of separation 0.24 J/m², with a bare ionisation energy of 5.37 eV for PbZrO₃ and Se–O nearest across (its joined cell's furthest atom, of Se, moved 0.25 Å)", "another pair of endings ties with the first, in this ranking or in the potential's alone, so its values could have come first"], "bonding": "shortest distance across 3.08 Å (Se–Zr, the film's atom first); contacts within 1.17 times their covalent radii and 0.7 Å of both atoms' shortest: Se–Zr 5.8 per nm² at 3.08 Å", "structure": {"cell_A": [[5.88, 0.0, 0.0], [0.0, 11.804, 0.0], [0.0, 0.0, 56.0]], "symbols": "Pb Pb Pb Pb O O O O O O O O Zr Zr Zr Zr O O O O Pb Pb Pb Pb O O O O O O O O Zr Zr Zr Zr O O O O Pb Pb Pb Pb O O O O O O O O Zr Zr Zr Zr O O O O Pb Pb Pb Pb O O O O O O O O Zr Zr Zr Zr O O O O Pb Pb Pb Pb O O O O O O O O Zr Zr Zr Zr O O O O Pb Pb Pb Pb O O O O O O O O Zr Zr Zr Zr O O O O Se Se Si Si Se Se Se Se Si Si Se Se Se Se Si Si Se Se Se Se Si Si Se Se Se Se Si Si Se Se Se Se Si Si Se Se Se Se Si Si Se Se Se Se Si Si Se Se", "substrate_atoms": 120, "positions_from_the_learned_potential_A": [[0.82, 1.59, 6.55], [4.79, 10.03, 6.89], [3.76, 4.32, 6.55], [1.85, 7.67, 6.89], [1.24, 9.85, 6.85], [4.61, 2.26, 7.02], [4.18, 7.85, 6.85], [1.67, 3.64, 7.02], [0.28, 0.32, 8.44], [3.23, 5.58, 8.45], [0.26, 6.09, 8.68], [3.19, 11.62, 8.68], [4.49, 7.27, 8.82], [1.43, 4.41, 8.95], [4.36, 1.49, 8.95], [1.54, 10.44, 8.82], [5.47, 9.19, 8.96], [0.03, 3.01, 9.46], [2.97, 2.89, 9.46], [2.53, 8.52, 8.96], [1.24, 1.54, 10.94], [4.63, 10.25, 10.95], [4.18, 4.36, 10.94], [1.69, 7.46, 10.95], [1.18, 10.56, 10.88], [4.71, 1.02, 10.96], [4.12, 7.15, 10.88], [1.77, 4.88, 10.96], [0.18, 2.82, 12.72], [5.7, 8.99, 12.72], [2.76, 8.72, 12.72], [3.12, 3.09, 12.72], [1.42, 4.43, 12.99], [4.46, 7.37, 12.99], [1.52, 10.34, 12.99], [4.36, 1.47, 12.99], [0.0, 5.9, 13.17], [2.94, 0.0, 13.17], [0.0, 0.0, 13.38], [2.94, 5.9, 13.38], [1.19, 1.45, 15.03], [4.69, 10.35, 15.03], [4.13, 4.45, 15.03], [1.75, 7.35, 15.03], [1.32, 9.95, 15.03], [4.56, 1.86, 15.03], [4.26, 7.76, 15.03], [1.62, 4.04, 15.03], [0.0, 0.0, 16.69], [2.94, 5.9, 16.69], [0.0, 5.9, 16.9], [2.94, 0.0, 16.9], [4.46, 7.37, 17.08], [1.42, 4.43, 17.08], [4.36, 1.47, 17.08], [1.52, 10.34, 17.08], [5.7, 8.99, 17.35], [0.18, 2.82, 17.35], [3.12, 3.09, 17.35], [2.76, 8.72, 17.35], [1.23, 1.52, 19.13], [4.65, 10.28, 19.13], [4.17, 4.38, 19.13], [1.71, 7.42, 19.13], [1.18, 10.69, 19.13], [4.7, 1.11, 19.13], [4.12, 7.01, 19.13], [1.76, 4.79, 19.13], [0.18, 2.82, 20.92], [5.7, 8.99, 20.92], [2.76, 8.72, 20.92], [3.12, 3.09, 20.92], [1.42, 4.43, 21.18], [4.46, 7.37, 21.18], [1.52, 10.34, 21.18], [4.36, 1.47, 21.18], [0.0, 5.9, 21.36], [2.94, 0.0, 21.36], [0.0, 0.0, 21.57], [2.94, 5.9, 21.57], [1.19, 1.45, 23.23], [4.69, 10.35, 23.23], [4.13, 4.45, 23.23], [1.75, 7.35, 23.23], [1.32, 9.95, 23.23], [4.56, 1.86, 23.23], [4.26, 7.76, 23.23], [1.62, 4.04, 23.23], [0.0, 0.0, 24.89], [2.94, 5.9, 24.89], [5.88, 5.9, 25.0], [2.94, 0.0, 25.0], [4.46, 7.36, 25.28], [1.42, 4.44, 25.28], [4.36, 1.46, 25.28], [1.52, 10.34, 25.28], [5.73, 8.96, 25.57], [0.15, 2.84, 25.57], [3.09, 3.06, 25.57], [2.79, 8.75, 25.57], [1.33, 1.65, 27.45], [4.53, 10.14, 27.48], [4.28, 4.25, 27.48], [1.59, 7.56, 27.47], [1.32, 10.68, 27.33], [4.57, 1.13, 27.33], [4.26, 7.03, 27.33], [1.62, 4.77, 27.33], [0.06, 2.93, 29.06], [5.83, 8.87, 29.05], [2.89, 8.83, 29.05], [3.0, 2.97, 29.06], [1.47, 4.52, 29.29], [4.41, 7.27, 29.29], [1.47, 10.43, 29.29], [4.41, 1.37, 29.29], [0.0, 5.9, 29.54], [2.95, 11.79, 29.54], [0.0, 0.0, 29.65], [2.94, 5.89, 29.63], [4.41, 10.57, 49.45], [1.46, 1.24, 49.45], [2.93, 0.0, 48.22], [5.87, 0.0, 48.22], [4.4, 1.26, 47.01], [1.46, 10.55, 47.01], [1.47, 1.71, 44.49], [4.41, 10.1, 44.49], [0.0, 2.95, 43.27], [2.94, 2.95, 43.27], [1.47, 10.1, 42.05], [4.41, 1.71, 42.04], [4.41, 10.56, 39.59], [1.47, 1.24, 39.59], [2.94, 11.8, 38.36], [0.0, 0.0, 38.36], [4.41, 1.25, 37.14], [1.47, 10.56, 37.13], [1.47, 1.69, 34.68], [4.4, 10.12, 34.69], [5.88, 2.96, 33.48], [2.94, 2.95, 33.48], [1.47, 10.2, 32.34], [4.41, 1.62, 32.33], [4.41, 4.66, 49.45], [1.46, 7.15, 49.45], [2.93, 5.9, 48.22], [5.87, 5.9, 48.22], [4.4, 7.16, 47.01], [1.46, 4.65, 47.01], [1.47, 7.61, 44.49], [4.41, 4.19, 44.49], [0.0, 8.85, 43.27], [2.94, 8.85, 43.27], [1.47, 4.2, 42.05], [4.41, 7.61, 42.04], [4.41, 4.66, 39.59], [1.47, 7.14, 39.59], [2.94, 5.9, 38.36], [0.0, 5.9, 38.36], [4.41, 7.15, 37.14], [1.47, 4.66, 37.13], [1.46, 7.59, 34.68], [4.41, 4.21, 34.69], [5.87, 8.86, 33.49], [2.93, 8.85, 33.49], [1.47, 4.3, 32.34], [4.41, 7.52, 32.33]], "relaxed_positions_A": [[0.82, 1.59, 6.55], [4.79, 10.03, 6.89], [3.76, 4.32, 6.55], [1.85, 7.67, 6.89], [1.24, 9.85, 6.85], [4.61, 2.26, 7.02], [4.18, 7.85, 6.85], [1.67, 3.64, 7.02], [0.28, 0.32, 8.44], [3.23, 5.58, 8.45], [0.26, 6.09, 8.68], [3.19, 11.62, 8.68], [4.49, 7.27, 8.82], [1.43, 4.41, 8.95], [4.36, 1.49, 8.95], [1.54, 10.44, 8.82], [5.47, 9.19, 8.96], [0.03, 3.01, 9.46], [2.97, 2.89, 9.46], [2.53, 8.52, 8.96], [1.24, 1.54, 10.94], [4.63, 10.25, 10.95], [4.18, 4.36, 10.94], [1.69, 7.46, 10.95], [1.18, 10.56, 10.88], [4.71, 1.02, 10.96], [4.12, 7.15, 10.88], [1.77, 4.88, 10.96], [0.18, 2.82, 12.72], [5.7, 8.99, 12.72], [2.76, 8.72, 12.72], [3.12, 3.09, 12.72], [1.42, 4.43, 12.99], [4.46, 7.37, 12.99], [1.52, 10.34, 12.99], [4.36, 1.47, 12.99], [0.0, 5.9, 13.17], [2.94, 0.0, 13.17], [0.0, 0.0, 13.38], [2.94, 5.9, 13.38], [1.19, 1.45, 15.03], [4.69, 10.35, 15.03], [4.13, 4.45, 15.03], [1.75, 7.35, 15.03], [1.32, 9.95, 15.03], [4.56, 1.86, 15.03], [4.26, 7.76, 15.03], [1.62, 4.04, 15.03], [0.0, 0.0, 16.69], [2.94, 5.9, 16.69], [0.0, 5.9, 16.9], [2.94, 0.0, 16.9], [4.46, 7.37, 17.08], [1.42, 4.43, 17.08], [4.36, 1.47, 17.08], [1.52, 10.34, 17.08], [5.7, 8.99, 17.35], [0.18, 2.82, 17.35], [3.12, 3.09, 17.35], [2.76, 8.72, 17.35], [1.23, 1.52, 19.13], [4.65, 10.28, 19.13], [4.17, 4.38, 19.13], [1.71, 7.42, 19.13], [1.18, 10.69, 19.13], [4.7, 1.11, 19.13], [4.12, 7.01, 19.13], [1.76, 4.79, 19.13], [0.18, 2.82, 20.92], [5.7, 8.99, 20.92], [2.76, 8.72, 20.92], [3.12, 3.09, 20.92], [1.42, 4.43, 21.18], [4.46, 7.37, 21.18], [1.52, 10.34, 21.18], [4.36, 1.47, 21.18], [0.0, 5.9, 21.36], [2.94, 0.0, 21.36], [0.0, 0.0, 21.57], [2.94, 5.9, 21.57], [1.19, 1.45, 23.23], [4.69, 10.35, 23.23], [4.13, 4.45, 23.23], [1.75, 7.35, 23.23], [1.32, 9.95, 23.23], [4.56, 1.86, 23.23], [4.26, 7.76, 23.23], [1.62, 4.04, 23.23], [0.0, 0.0, 24.89], [2.94, 5.9, 24.89], [5.88, 5.9, 25.03], [2.94, 0.0, 25.03], [4.46, 7.36, 25.26], [1.42, 4.45, 25.26], [4.36, 1.46, 25.26], [1.52, 10.35, 25.26], [5.75, 8.95, 25.6], [0.13, 2.86, 25.6], [3.08, 3.04, 25.6], [2.81, 8.76, 25.6], [1.36, 1.66, 27.44], [4.52, 10.14, 27.44], [4.3, 4.24, 27.44], [1.58, 7.57, 27.44], [1.29, 10.71, 27.33], [4.59, 1.1, 27.33], [4.23, 7.0, 27.33], [1.65, 4.8, 27.33], [0.08, 2.93, 29.06], [5.8, 8.88, 29.06], [2.86, 8.83, 29.06], [3.02, 2.98, 29.06], [1.48, 4.54, 29.27], [4.4, 7.26, 29.27], [1.46, 10.44, 29.27], [4.42, 1.36, 29.27], [0.0, 5.9, 29.58], [2.94, 11.8, 29.58], [0.0, 0.0, 29.73], [2.94, 5.9, 29.73], [4.4, 10.57, 49.45], [1.46, 1.24, 49.44], [2.93, 0.0, 48.22], [5.87, 0.0, 48.22], [4.4, 1.26, 47.0], [1.46, 10.55, 47.0], [1.47, 1.71, 44.49], [4.41, 10.1, 44.49], [-0.0, 2.95, 43.26], [2.94, 2.95, 43.26], [1.47, 10.1, 42.04], [4.41, 1.71, 42.03], [4.41, 10.56, 39.58], [1.47, 1.24, 39.58], [2.94, 11.8, 38.36], [0.0, 0.0, 38.35], [4.41, 1.25, 37.13], [1.47, 10.56, 37.13], [1.46, 1.69, 34.67], [4.42, 10.12, 34.67], [5.87, 2.95, 33.47], [2.93, 2.96, 33.47], [1.48, 10.2, 32.34], [4.4, 1.61, 32.34], [4.4, 4.67, 49.45], [1.46, 7.15, 49.44], [2.93, 5.9, 48.22], [5.87, 5.91, 48.22], [4.4, 7.16, 47.0], [1.46, 4.65, 47.0], [1.47, 7.61, 44.49], [4.41, 4.19, 44.49], [-0.0, 8.85, 43.26], [2.94, 8.86, 43.26], [1.47, 4.2, 42.04], [4.41, 7.61, 42.03], [4.41, 4.66, 39.58], [1.47, 7.15, 39.58], [2.94, 5.9, 38.36], [0.0, 5.91, 38.35], [4.41, 7.15, 37.13], [1.47, 4.66, 37.13], [1.48, 7.6, 34.67], [4.4, 4.22, 34.68], [5.89, 8.86, 33.47], [2.95, 8.86, 33.47], [1.46, 4.3, 32.34], [4.42, 7.52, 32.34]], "largest_force_eV_per_A": 0.034}, "run_times": ["structure search with the learned potential PET-MAD and D3 (168 atoms): 532 s on 16 vCPUs (AMD EPYC).", "r²SCAN+rVV10 potentials and edges of a bulk crystal in our DFT code, 2 runs (6 to 40 atoms): 6 to 16 s each on 16 vCPUs (AMD EPYC, Intel Xeon).", "HSE06 band edges of a bulk crystal in our DFT code (40 atoms): 50 s on 60 vCPUs (AMD EPYC).", "HSE06 band edges of a bulk crystal in our DFT code (6 atoms): 11 s on 16 vCPUs (AMD EPYC).", "r²SCAN+rVV10 relaxation of a slab in our DFT code, 7 runs (48 to 168 atoms): 47 to 1,071 s each on 16 vCPUs (AMD EPYC, Intel Xeon).", "r²SCAN+rVV10 single point of a slab in our DFT code, 7 runs (48 to 168 atoms): 36 to 287 s each on 16 vCPUs (AMD EPYC)."]}